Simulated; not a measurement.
{"formula": "FrLiZnTe2", "space_group": "I-4m2", "property": "effective masses", "method": {"name": "r²SCAN+rVV10 without spin–orbit coupling or phonons, as the bare bands' conductivity masses, averaged over each edge's carriers at 300 K", "program": "The DFT code and BoltzTraP2 26.3.1", "known_error": "In our tests against HSE06 with spin–orbit coupling, r²SCAN's mean masses were 8% off for the electrons of 12 semiconductors and 13% off for the holes of nine, which were mostly too light."}, "notes": ["A carrier's mass is the harmonic mean over directions.", "The distance to the next band is the least at one k-point, among the states within 0.1 eV of the edge.", "Spin–orbit coupling on its heavy atoms can change the masses markedly.", "Spin–orbit coupling splits a degenerate valence top, and can make the holes' density-of-states mass lighter.", "The remaining notes are on the crystal's structure and ground state.", "Nearly all the compounds of Fr from which the hull is built are copies of like elements' compounds, so a missing competing phase is likelier than usual.", "The gap in r²SCAN+rVV10 is typically 20 to 30% too narrow, by our tests.", "With spin–orbit coupling a gap in r²SCAN+rVV10 is usually too narrow, so it needn't be nearer the real one than the gap without."], "values": {"electron_mass_mₑ": 0.2, "electron_masses_by_direction_mₑ": {"in the ab plane": 0.18, "along c": 0.24}, "electron_density_of_states_mass_mₑ": 0.19, "effective_density_of_conduction_states_at_300_K_per_cm3": 2.1e+18, "conduction_bottom_at": "Γ", "distance_to_the_next_conduction_band_eV": 1.11, "hole_mass_mₑ": 0.83, "hole_masses_by_direction_mₑ": {"in the ab plane": 0.61, "along c": 2.9}, "hole_density_of_states_mass_mₑ": 2.0, "effective_density_of_valence_states_at_300_K_per_cm3": 7.3e+19, "valence_top_at": "Γ", "distance_to_the_next_valence_band_eV": 0.0}, "structure": {"cell": {"a": 4.474, "c": 15.743}, "sites": [["Fr", "2a", 0, 0, 0], ["Li", "2c", 0, 0.5, 0.25], ["Zn", "2d", 0, 0.5, 0.75], ["Te", "4e", 0, 0, 0.3489]], "relaxed_in": "r²SCAN+rVV10", "starting_structure": "a guess, made by putting other elements into another crystal's structure, with its cell estimated from like compounds, by learned potentials and a fit to DFT's volumes"}, "ground_state": {"method": "r²SCAN+rVV10", "program": "dft", "energy_above_hull_meV_per_atom": 0, "magnetic_order": "none"}, "notes_on_the_results": {"notes": ["Two bands meet at the valence top, to within 5 meV."]}, "run_times": {"this_property": ["r²SCAN+rVV10 single point with band energies, 4 runs (5 atoms, 75 k-points): from 18 s (bands at 1 k-point) to 44 s (bands at 142 k-points) on 4 vCPUs (Intel Xeon), summing to 2.1 min.", "r²SCAN+rVV10 single point with band energies, 3 runs (5 atoms, 75 k-points): from 14 s to 16 s (both of those: bands at 320 k-points) on 16 vCPUs (Intel Xeon), summing to 45 s.", "BoltzTraP2, band interpolation and Boltzmann transport (5 atoms, 4 bands, 531 irreducible k-points): 15 s on 4 vCPUs (AMD EPYC).", "Together these used 21 vCPU-minutes."]}}